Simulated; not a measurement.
{"reaction": "SiCl4 + SiH(CH3)3 → SiHCl3 + SiCl(CH3)3", "what": "Exchange of ligands in the gas: Cl on Si changes places with H on the Si of SiH(CH3)3.", "about": "One reaction of two uncharged molecules in the gas. The first is a precursor for atomic layer or chemical vapour deposition, a fragment of one or the product of its earlier exchanges, and the other a co-reactant, etchant, by-product or radical that it may meet. Such reactions run where doses overlap, and are only analogues of those on a surface. The reaction was listed by rule, so the same pair may react faster in another way, and its molecules may never have been made. Each is taken as a monomer, though some, such as BH3 and many of Al's, dimerise. Formulas show which atoms are joined, and no multiple bonds.", "method": {"program": "PySCF 2.15.1, in Gaussian basis sets with density fitting. Elements beyond Kr have scalar-relativistic core potentials, and lighter ones no relativity.", "search": "The learned potential OrbMol-v2 searched each molecule's shapes, conformers and spins. It sought the path from random guesses with the bonds half made, and by drawing the free molecules together, and followed each saddle down on both sides. Isomers of one complex are taken to interconvert freely.", "structures": "The lowest few forms of each molecule and the lowest path's saddles were relaxed in ωB97X-D3(BJ), in def2-TZVP with def2-SVP on C and H. So were that path's intermediates, and the reactants' complex and the deepest one where the potential binds them by over 34 kJ/mol, in one whole spin. That functional also gave the harmonic vibrations (by finite differences), the dipoles, the Mayer bond orders and the Hirshfeld charges, whose free atoms are spherical, spin-restricted Hartree–Fock ones.", "energies": "Single points on those structures in def2-TZVPD, with no counterpoise correction. ωB97M-V is the main method, and each molecule has the spin that is lowest in it. Open shells are unrestricted, and so is a singlet saddle, pair's complex or molecule with a partly filled d shell, where ωB97X-D3(BJ) finds that lower. Those states were tested for stability only in that functional, from which the others start. The d⁰ molecules of Cr, Ru and Os were tested too, unless a doubt says otherwise, but are taken as open shells only where all four functionals prefer that by 8 kJ/mol or more, since exact exchange favours it. Other singlet molecules are restricted and untested. r²SCAN has no exact exchange, and usually puts barriers too low. Spin–orbit coupling is left out, but for the levels of free O, OH and halogen atoms, which are from separate first-order PBE0 runs in our DFT code.", "CCSD(T)": "On restricted Hartree–Fock orbitals with a frozen core, in def2-TZVPP, plus MP2's change on going to def2-QZVPP. It isn't extrapolated to a complete basis. Transition metals' outer s and p shells, and the d shells of Ga to Br and In to I, are correlated in these valence bases with no counterpoise correction, which overbinds their saddles and complexes (by up to 26 kJ/mol, or 39%, in a few tests in MP2).", "thermal_terms": "Ideal gases at 1 bar, of rigid rotors with unscaled harmonic vibrations, each in one conformer. The entropy of modes under about 100 cm⁻¹ is damped by Grimme's formula. All the methods share these terms.", "rates": "Transition-state theory from the free reactants over each saddle, with Eckart's tunnelling. That is in series with their meeting, as hard spheres 5 Å across, and with the products' parting, by detailed balance with such a meeting (or for a single product, with its falling apart at kT/h). They're forward rates, in the limit of high pressure, with any complex in a steady state. An error of 10 kJ/mol changes one eightfold at 300 °C. The shared entropies' error can be tenfold too, and isn't in the spread."}, "known_errors": ["Against measurements on small molecules, ωB97M-V missed three of our five marks. Its reaction enthalpies are off by 7 kJ/mol on average (8%) in 27 cases with no transition metal, which passed, and by 20 (24%) in 14 with one, which missed. Its 16 rates of abstraction are off threefold on average, which passed. Its 12 other rates are off twentyfold, and their changes between like cases by 106%, which missed. The worst are its only two of transition metals: Ti(NMe2)4 with NH3 is ten million times too slow, for no known reason, and Fe(CO)4 with H2, which changes spin, 20,000 times too fast. Its 20 activation energies are off by 7 kJ/mol (42%), which missed. In that order CCSD(T), which lacks that Ti case, is off by 6%, 16%, elevenfold, eightfold and 21%. Four more cases have no calculated rate. Nearly all the rates are of silanes and germanes, and none is of Mo, W, Ru, Rh or Ir, nor of an exchange between centres, a silylation, an addition to an oxo or a transfer of O.", "In 47 random cases with a rate, most of them small, a separate search from other random starts gave one over ten times higher in 1 (2%), by 300,000 times, and over ten times lower in 2.", "DFT refines only the potential's lowest saddle for a stage, unless that fails. "], "molecules": {"SiCl4": {"spin": "singlet", "reacting_bonds": ["Si–Cl 2.02 Å, order 1.25"], "charges_e": ["Si +0.34"], "dipole_D": 0.01, "symmetry_number": 12}, "SiH(CH3)3": {"spin": "singlet", "reacting_bonds": ["Si–H 1.49 Å, order 0.94"], "charges_e": ["Si +0.36"], "dipole_D": 0.64, "symmetry_number": 3}, "SiHCl3": {"spin": "singlet", "reacting_bonds": ["Si–H 1.47 Å, order 0.94"], "charges_e": ["Si +0.35"], "dipole_D": 0.83, "symmetry_number": 3}, "SiCl(CH3)3": {"spin": "singlet", "reacting_bonds": ["Si–Cl 2.08 Å, order 1.09"], "charges_e": ["Si +0.39"], "dipole_D": 2.32, "symmetry_number": 3}}, "reaction_enthalpy_at_298_K_kJ_mol": {"ωB97M-V": -27.8, "PW6B95-D3(BJ)": -27.1, "PBE0-D3(BJ)": -27.8, "r²SCAN-D4": -27.2, "CCSD(T)": -27.6, "range": "0.7 kJ/mol, 3% of their mean size", "signs": "agree"}, "of_which_zero_point_kJ_mol": 1.3, "reaction_entropy_at_298_K_J_mol_K": 13.8, "ωB97M-V_reaction_free_energy_at_1_bar_kJ_mol": {"100 °C": -33.0, "200 °C": -34.4, "300 °C": -35.8, "400 °C": -37.3}, "paths": [{"whole_spin": "singlet", "tries": 128, "path": "The lowest found. A lower one may exist.", "stages": [{"saddle_between": "the reactants' complex and the products' complex, by descents on the potential, whose saddle is like this one", "imaginary_mode_cm-1": "210i", "enthalpy_over_the_free_reactants_at_298_K_kJ_mol": {"ωB97M-V": 164.7, "PW6B95-D3(BJ)": 156.0, "PBE0-D3(BJ)": 152.4, "r²SCAN-D4": 158.1, "CCSD(T)": 177.0, "range": "24.6 kJ/mol, 15% of their mean size", "signs": "agree"}, "of_which_zero_point_kJ_mol": 3.3, "entropy_at_298_K_J_mol_K": -155.1, "parting": ["Si–Cl 2.36 Å, order 0.65", "Si–H 1.78 Å, order 0.32"], "forming": ["Si–H 1.52 Å, order 0.61", "Si–Cl 2.51 Å, order 0.47"], "other_bonds_between_the_two": ["Si–Si 3.02 Å, order 0.15"], "charge_on_the_first_reactants_atoms_e": -0.22, "structure_Å": "Cl 0.00 0.00 0.00; Si -1.43 -0.55 1.34; Cl -0.90 -2.58 1.57; Cl -1.89 1.72 1.82; Cl -3.33 -0.80 0.67; C -1.88 1.70 4.90; H -2.80 1.11 4.84; H -1.54 1.70 5.94; H -2.12 2.73 4.58; Si -0.57 0.95 3.82; H -1.12 -0.42 2.83; C 0.14 -0.52 4.75; H -0.64 -1.21 5.09; H 0.67 -0.13 5.64; H 0.86 -1.08 4.14; C 0.86 1.95 3.20; H 1.64 1.98 3.97; H 1.28 1.49 2.30; H 0.55 2.98 2.94"}]}], "rates": {"°C": [100, 200, 300, 400], "log10_rate_constant_cm3_per_molecule_and_s": {"ωB97M-V": [-37.7, -32.7, -29.4, -27.1], "PW6B95-D3(BJ)": [-36.4, -31.7, -28.7, -26.5], "PBE0-D3(BJ)": [-35.9, -31.3, -28.3, -26.2], "r²SCAN-D4": [-36.7, -32.0, -28.8, -26.6], "CCSD(T)": [-39.4, -34.1, -30.6, -28.1], "range": [3.5, 2.8, 2.3, 1.9]}, "ωB97M-V_log10_chance_per_collision": [-28.1, -23.2, -20.0, -17.8], "ωB97M-V_limited_at_300_°C_by": "a saddle", "ωB97M-V_tunnelling_factor_at_the_highest_saddle": [1.0, 1.0, 1.0, 1.0]}, "run_times": ["search over shapes, conformers and spins, with the learned potential OrbMol-v2, 4 runs (5 to 14 atoms): 10 to 29 s each on 4 vCPUs (AMD EPYC, Intel Xeon).", "ωB97X-D3(BJ) relaxations and vibrations, and single points in four functionals, in PySCF, 3 runs (5 to 14 atoms): 83 to 279 s each on 8 vCPUs (AMD EPYC, Intel Xeon).", "ωB97X-D3(BJ) relaxations and vibrations, and single points in four functionals, in PySCF (14 atoms): 213 s on 4 vCPUs (AMD EPYC).", "search for a reaction's path, with the learned potential OrbMol-v2, 2 runs (19 atoms): 320 to 514 s each on 16 vCPUs (AMD EPYC, Intel Xeon).", "ωB97X-D3(BJ) saddle search and vibrations, and single points in four functionals, in PySCF (19 atoms): 956 s on 16 vCPUs (AMD EPYC).", "CCSD(T) in a triple-zeta basis, and MP2 in that and a quadruple-zeta one, in PySCF (19 atoms): 5,338 s on 32 vCPUs (AMD EPYC).", "CCSD(T) in a triple-zeta basis, and MP2 in that and a quadruple-zeta one, in PySCF, 2 runs (5 to 14 atoms): 164 to 525 s each on 8 vCPUs (AMD EPYC, Intel Xeon).", "CCSD(T) in a triple-zeta basis, and MP2 in that and a quadruple-zeta one, in PySCF (5 atoms): 143 s on 4 vCPUs (AMD EPYC).", "CCSD(T) in a triple-zeta basis, and MP2 in that and a quadruple-zeta one, in PySCF (14 atoms): 504 s on 16 vCPUs (AMD EPYC)."]}